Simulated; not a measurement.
{"material": "Pm-3m ScAl₃(100) on P4₂/mnm MgH₂(100)", "family": "metals on semiconductors and insulators", "design": {"substrate": "MgH2", "film": "ScAl3", "fit": 1}, "method": "One abrupt interface between two stoichiometric slabs in vacuum, at 0 K, with the film strained to the substrate. Each crystal was relaxed beforehand in r²SCAN+rVV10 in VASP. The learned potential PET-MAD ranked its faces and endings, and with D3 chose the arrangement, and but for a ferromagnet set the film's thinning and inner displacements and each slab's far face, which DFT holds as they are. r²SCAN+rVV10 in our DFT code (PAW, 480 eV, dipole correction) relaxed up to 6 Å on each side of the interface, and the same atoms of each slab alone, for up to three pairs of endings. The values are those of the pair with the highest work of separation less what its two cuts cost in the potential. Band edges are those of the unstrained bulk crystals in HSE06, plus any spin–orbit shift from r²SCAN in VASP, lined up by the atoms' potentials in each slab's middle, and followed to the interface along any field there.", "check_against_measurements": {"summary": "The barriers were compared with published measurements on 249 pairs, whatever face was measured and with a pair's two barriers related by its measured gap, and were 0.45 eV off for electrons and 0.53 for holes (root mean square), with the largest misses on wide gaps. Their differences between two substrates under one metal beat predicting none, though for electrons only narrowly without the gaps of over 5 eV, but those between two metals on one substrate didn't: they were 0.44 eV off against 0.38, though 70% of those measured at 0.2 eV or more had the right sign. The works were compared with those of 62 pairs, mostly from liquid drops on ceramics or glass and then raised by 28% (the median by which the solid metals' calculated surface energies exceed their liquids' measured surface tensions), and were 0.76 J/m² too high on average, most of all on nitrides, SiC and diamond, and their differences were worse than predicting none (1.04 against 0.54 J/m²). The dipole is unchecked. Where two metals' barriers were calculated to differ by 0.65 eV or more, the measured difference was typically a third of that, so a ranking of metals is the calculation's, and may not hold in real contacts. The 25 electron barriers that were calculated at 0.6 eV or less, with 1.5 eV or more for holes, were 0.5 eV too low on average. About a fifth of the library was added after this comparison: most of its magnets, ordered alloys and semimetals, every crystal of over 24 atoms, and those with Pr, Nd or a noble gas. Eleven electron barriers with those metals, seven of them Cr's, were then 0.77 eV off, or 0.43 without Cr on BN, which was 2.2 eV too low. Three more were stopped unfinished.", "properties": {"electron barrier": {"bar": "missed, with an error in a change of substrate of 0.63 eV, against a bar of 0.40 and 1.31 for predicting no change", "least_change_taken_as_resolved": "0.65 eV"}, "hole barrier": {"bar": "missed, with an error in a change of substrate of 0.80 eV, against a bar of 0.40 and 1.71 for predicting no change", "least_change_taken_as_resolved": "0.8 eV"}}, "failed": {"a barrier's change between two metals on one substrate": "an error of 0.44 eV, against a bar of 0.40 and 0.38 for predicting no change", "work of separation": "an error in a change of 1.04 J/m², against a bar of 0.45 and 0.54 for predicting no change"}}, "warnings": ["Nothing tests whether the two crystals would react, or whether this interface could be grown. Other faces, endings or oxygen contents can give very different values."], "caution": "Some of these results are doubtful; see the notes after them.", "substrate": {"formula": "MgH2", "space_group": "P4_2/mnm", "lattice_lengths_A": [4.468, 4.468, 2.988], "face": "(100)", "cells_in_the_ending": 1, "outer_planes_before_relaxing": "H, Mg at 0.9 Å, H at 1.7 Å, H at 2.2 Å", "hse06_gap_eV": 4.88, "spin_orbit_coupling_included": false, "bare_ionisation_energy_eV": 7.32, "bare_electron_affinity_eV": 2.44}, "film": {"formula": "ScAl3", "space_group": "Pm-3m", "lattice_lengths_A": [4.079, 4.079, 4.079], "face": "(100)", "cells_in_the_ending": 1, "outer_planes_before_relaxing": "ScAl, Al₂ at 2.0 Å", "bare_work_function_eV": 3.69}, "fit": "5 cells of ScAl₃(100) on 6 of MgH₂(100), with [02-1] along [010], in 80.1 Å² and 222 atoms; the film is strained by −1.7% and −2.1% in the plane and +1.4% along its normal", "values": {"electron_barrier_eV": 1.38, "hole_barrier_eV": 3.5, "work_of_separation_J_per_m2": 0.99, "shortest_distance_across_A": 1.83, "interface_dipole_eV": -0.12}, "standard_errors": {}, "definitions": {"electron_barrier_eV": "The substrate's conduction edge less the Fermi level.", "hole_barrier_eV": "The Fermi level less the substrate's valence edge.", "work_of_separation_J_per_m2": "The energy to part the interface into two relaxed slabs, with the film still strained.", "shortest_distance_across_A": "The shortest distance between an atom of the substrate and one of the film.", "interface_dipole_eV": "How far joining raises the film's levels against the substrate's, from where a common vacuum level puts them."}, "search": ["the learned potential PET-MAD, with D3's dispersion, relaxed 32 placings of 2 pairs of endings, and has a work of separation of 1.07 J/m² for this one", "MgH₂ ends, before relaxing and in one cell of its face, in H, Mg at 0.9 Å, H at 1.7 Å, H at 2.2 Å", "ScAl₃ ends, before relaxing and in one cell of its face, in ScAl, Al₂ at 2.0 Å"], "other_endings": ["in the same DFT with ScAl₃ ending in Al₂, ScAl at 2.0 Å, which ranks 0.05 J/m² behind: electron barrier 1.25 eV, hole barrier 3.63 eV, dipole +0.68 eV and work of separation 0.95 J/m²"], "bonding": "shortest distance across 1.83 Å (Al–H, the film's atom first); contacts within 1.17 times their covalent radii and 0.7 Å of both atoms' shortest: Sc–H 8.7 per nm² at 1.93–2.16 Å, Al–Mg 1.2 per nm² at 2.92 Å", "structure": {"cell_A": [[0.0, 8.935, 0.0], [-8.963, 0.0, 0.0], [0.0, 0.0, 44.8]], "symbols": "H Mg H H Mg H H Mg H H Mg H H Mg H H Mg H H Mg H H Mg H H Mg H H Mg H H Mg H H Mg H H Mg H H Mg H H Mg H H Mg H H Mg H H Mg H H Mg H H Mg H H Mg H H Mg H H Mg H H Mg H H Mg H H Mg H H Mg H H Mg H H Mg H H Mg H H Mg H H Mg H H Mg H H Mg H H Mg H H Mg H H Mg H H Mg H H Mg H H Mg H H Mg H H Mg H H Mg H H Mg H H Mg H H Mg H H Mg H H Mg H H Mg H H Mg H H Mg H H Mg H H Mg H H Mg H Al Al Sc Al Al Al Sc Al Al Al Sc Al Al Al Sc Al Al Al Sc Al Al Al Sc Al Al Al Sc Al Al Al Sc Al Al Al Sc Al Al Al Sc Al Al Al Sc Al Al Al Sc Al Al Al Sc Al Al Al Sc Al Al Al Sc Al", "substrate_atoms": 162, "positions_from_the_learned_potential_A": [[-4.49, 0.66, 6.51], [-5.98, 0.1, 7.48], [-4.48, 3.49, 8.31], [-5.97, 1.29, 8.94], [-4.48, 2.23, 9.75], [-5.97, 3.11, 10.62], [-4.48, 0.88, 11.12], [-5.98, 0.0, 11.97], [-4.48, 3.6, 12.84], [-5.98, 1.36, 13.33], [-4.48, 2.23, 14.2], [-5.98, 3.11, 15.08], [-4.48, 0.87, 15.57], [-5.98, 0.0, 16.44], [-4.48, 3.6, 17.31], [-5.98, 1.36, 17.8], [-4.48, 2.23, 18.67], [-5.98, 3.11, 19.54], [-4.48, 0.87, 20.03], [-5.97, 8.91, 20.86], [-4.5, 3.61, 21.74], [-5.97, 1.33, 22.21], [-4.45, 2.22, 22.99], [-6.0, 2.94, 23.95], [-4.55, 0.87, 24.36], [-6.13, 0.33, 25.27], [-4.15, 2.92, 25.83], [-4.49, 5.13, 6.51], [-5.98, 4.57, 7.48], [-4.48, 7.96, 8.31], [-5.97, 5.76, 8.94], [-4.48, 6.7, 9.75], [-5.97, 7.57, 10.62], [-4.48, 5.34, 11.12], [-5.98, 4.47, 11.97], [-4.48, 8.06, 12.84], [-5.98, 5.83, 13.33], [-4.48, 6.7, 14.2], [-5.98, 7.57, 15.08], [-4.48, 5.34, 15.57], [-5.98, 4.47, 16.44], [-4.48, 8.06, 17.31], [-5.98, 5.83, 17.8], [-4.48, 6.7, 18.67], [-5.98, 7.57, 19.54], [-4.48, 5.34, 20.03], [-5.97, 4.48, 20.86], [-4.51, 8.04, 21.78], [-5.96, 5.8, 22.34], [-4.49, 6.69, 23.17], [-5.97, 7.6, 24.19], [-4.44, 5.28, 24.68], [-5.76, 4.05, 25.38], [-4.3, 7.23, 27.01], [-1.5, 0.66, 6.51], [-2.99, 0.1, 7.48], [-1.5, 3.49, 8.31], [-2.99, 1.29, 8.94], [-1.49, 2.23, 9.75], [-2.99, 3.11, 10.62], [-1.49, 0.88, 11.12], [-2.99, 0.0, 11.97], [-1.49, 3.6, 12.84], [-2.99, 1.36, 13.33], [-1.49, 2.23, 14.2], [-2.99, 3.11, 15.08], [-1.49, 0.87, 15.57], [-2.99, 0.0, 16.44], [-1.49, 3.6, 17.31], [-2.99, 1.36, 17.8], [-1.49, 2.23, 18.67], [-2.99, 3.11, 19.54], [-1.49, 0.87, 20.03], [-3.0, 8.91, 20.87], [-1.49, 3.61, 21.72], [-2.97, 1.31, 22.23], [-1.48, 2.24, 23.02], [-2.93, 3.14, 23.86], [-1.52, 0.92, 24.45], [-3.08, 0.17, 25.25], [-1.26, 3.66, 26.05], [-1.5, 5.13, 6.51], [-2.99, 4.57, 7.48], [-1.5, 7.96, 8.31], [-2.99, 5.76, 8.94], [-1.49, 6.7, 9.75], [-2.99, 7.57, 10.62], [-1.49, 5.34, 11.12], [-2.99, 4.47, 11.97], [-1.49, 8.06, 12.84], [-2.99, 5.83, 13.33], [-1.49, 6.7, 14.2], [-2.99, 7.57, 15.08], [-1.49, 5.34, 15.57], [-2.99, 4.47, 16.44], [-1.49, 8.06, 17.31], [-2.99, 5.83, 17.8], [-1.49, 6.7, 18.67], [-2.99, 7.57, 19.54], [-1.49, 5.34, 20.03], [-2.99, 4.48, 20.87], [-1.47, 8.05, 21.76], [-3.02, 5.8, 22.28], [-1.53, 6.73, 23.09], [-3.07, 7.66, 23.93], [-1.56, 5.45, 24.47], [-2.87, 4.34, 25.36], [-1.85, 7.83, 25.94], [-7.47, 0.66, 6.51], [-0.0, 0.1, 7.48], [-7.47, 3.49, 8.31], [-8.96, 1.29, 8.94], [-7.47, 2.23, 9.75], [-8.96, 3.11, 10.62], [-7.47, 0.88, 11.12], [0.0, 0.0, 11.97], [-7.47, 3.6, 12.84], [0.0, 1.36, 13.33], [-7.47, 2.23, 14.2], [0.0, 3.11, 15.08], [-7.47, 0.87, 15.57], [0.0, 0.0, 16.44], [-7.47, 3.6, 17.31], [0.0, 1.36, 17.8], [-7.47, 2.23, 18.67], [0.0, 3.11, 19.54], [-7.47, 0.87, 20.03], [-0.0, 8.93, 20.85], [-7.44, 3.6, 21.74], [-0.03, 1.35, 22.18], [-7.5, 2.18, 22.96], [-8.92, 3.16, 23.86], [-7.66, 0.92, 24.36], [-0.22, 8.82, 25.38], [-8.07, 3.71, 26.63], [-7.47, 5.13, 6.51], [-0.0, 4.57, 7.48], [-7.47, 7.96, 8.31], [-8.96, 5.76, 8.94], [-7.47, 6.7, 9.75], [-8.96, 7.57, 10.62], [-7.47, 5.34, 11.12], [0.0, 4.47, 11.97], [-7.47, 8.06, 12.84], [0.0, 5.83, 13.33], [-7.47, 6.7, 14.2], [0.0, 7.57, 15.08], [-7.47, 5.34, 15.57], [0.0, 4.47, 16.44], [-7.47, 8.06, 17.31], [0.0, 5.83, 17.8], [-7.47, 6.7, 18.67], [0.0, 7.57, 19.54], [-7.47, 5.34, 20.03], [-8.96, 4.47, 20.88], [-7.48, 8.07, 21.8], [-8.92, 5.75, 22.39], [-7.42, 6.73, 23.16], [-8.94, 7.47, 24.1], [-7.22, 5.3, 24.67], [-8.91, 4.62, 25.03], [-7.58, 8.48, 26.28], [-2.32, 3.17, 38.29], [-3.22, 0.48, 38.29], [-4.12, 2.27, 36.15], [-1.43, 1.38, 36.21], [-2.32, 3.17, 34.1], [-3.22, 0.48, 34.1], [-4.11, 2.27, 32.05], [-1.42, 1.37, 32.05], [-2.35, 3.12, 29.96], [-3.22, 0.49, 29.92], [-4.2, 2.38, 27.73], [-1.44, 1.33, 27.99], [-7.7, 4.95, 38.29], [-8.6, 2.27, 38.29], [-0.53, 4.06, 36.15], [-6.8, 3.16, 36.21], [-7.7, 4.95, 34.1], [-8.59, 2.27, 34.1], [-0.53, 4.05, 32.04], [-6.8, 3.17, 32.04], [-7.69, 4.94, 29.93], [-8.62, 2.28, 29.94], [-0.62, 4.03, 27.88], [-6.87, 3.24, 27.91], [-0.53, 8.53, 38.29], [-1.43, 5.85, 38.29], [-2.32, 7.63, 36.15], [-8.6, 6.74, 36.21], [-0.53, 8.53, 34.1], [-1.42, 5.84, 34.1], [-2.32, 7.64, 32.06], [-8.59, 6.74, 32.06], [-0.56, 8.51, 29.95], [-1.4, 5.85, 29.99], [-2.33, 7.58, 27.83], [-8.6, 6.69, 28.04], [-5.91, 1.38, 38.29], [-6.8, 7.63, 38.29], [-7.7, 0.48, 36.15], [-5.01, 8.52, 36.21], [-5.91, 1.38, 34.1], [-6.8, 7.63, 34.1], [-7.7, 0.49, 32.01], [-5.01, 8.54, 32.05], [-5.89, 1.43, 29.96], [-6.79, 7.62, 29.96], [-7.66, 0.44, 27.99], [-4.96, 8.64, 27.97], [-4.11, 6.74, 38.29], [-5.01, 4.06, 38.29], [-5.91, 5.84, 36.15], [-3.22, 4.95, 36.21], [-4.11, 6.74, 34.1], [-5.01, 4.06, 34.1], [-5.91, 5.85, 32.04], [-3.22, 4.95, 32.04], [-4.1, 6.77, 30.02], [-5.03, 4.07, 29.98], [-5.8, 5.97, 27.92], [-3.23, 4.96, 28.2]], "relaxed_positions_A": [[-4.49, 0.66, 6.51], [-5.98, 0.1, 7.48], [-4.48, 3.49, 8.31], [-5.97, 1.29, 8.94], [-4.48, 2.23, 9.75], [-5.97, 3.11, 10.62], [-4.48, 0.88, 11.12], [-5.98, 0.0, 11.97], [-4.48, 3.6, 12.84], [-5.98, 1.36, 13.33], [-4.48, 2.23, 14.2], [-5.98, 3.11, 15.08], [-4.48, 0.87, 15.57], [-5.98, 0.0, 16.44], [-4.48, 3.6, 17.31], [-5.98, 1.36, 17.8], [-4.48, 2.23, 18.67], [-5.98, 3.11, 19.54], [-4.48, 0.87, 20.03], [-5.97, 8.92, 20.91], [-4.49, 3.6, 21.76], [-5.97, 1.38, 22.19], [-4.45, 2.22, 23.05], [-5.98, 2.95, 24.0], [-4.57, 0.81, 24.36], [-6.14, 0.34, 25.36], [-4.11, 2.81, 25.92], [-4.49, 5.13, 6.51], [-5.98, 4.57, 7.48], [-4.48, 7.96, 8.31], [-5.97, 5.76, 8.94], [-4.48, 6.7, 9.75], [-5.97, 7.57, 10.62], [-4.48, 5.34, 11.12], [-5.98, 4.47, 11.97], [-4.48, 8.06, 12.84], [-5.98, 5.83, 13.33], [-4.48, 6.7, 14.2], [-5.98, 7.57, 15.08], [-4.48, 5.34, 15.57], [-5.98, 4.47, 16.44], [-4.48, 8.06, 17.31], [-5.98, 5.83, 17.8], [-4.48, 6.7, 18.67], [-5.98, 7.57, 19.54], [-4.48, 5.34, 20.03], [-5.97, 4.49, 20.9], [-4.5, 8.04, 21.81], [-5.96, 5.84, 22.33], [-4.5, 6.69, 23.26], [-5.99, 7.59, 24.22], [-4.44, 5.2, 24.66], [-5.74, 4.02, 25.5], [-4.32, 7.14, 27.13], [-1.5, 0.66, 6.51], [-2.99, 0.1, 7.48], [-1.5, 3.49, 8.31], [-2.99, 1.29, 8.94], [-1.49, 2.23, 9.75], [-2.99, 3.11, 10.62], [-1.49, 0.88, 11.12], [-2.99, 0.0, 11.97], [-1.49, 3.6, 12.84], [-2.99, 1.36, 13.33], [-1.49, 2.23, 14.2], [-2.99, 3.11, 15.08], [-1.49, 0.87, 15.57], [-2.99, 0.0, 16.44], [-1.49, 3.6, 17.31], [-2.99, 1.36, 17.8], [-1.49, 2.23, 18.67], [-2.99, 3.11, 19.54], [-1.49, 0.87, 20.03], [-3.0, 8.91, 20.91], [-1.49, 3.6, 21.73], [-2.96, 1.35, 22.22], [-1.47, 2.25, 23.09], [-2.93, 3.13, 23.89], [-1.55, 0.93, 24.51], [-3.11, 0.26, 25.42], [-1.23, 3.67, 26.14], [-1.5, 5.13, 6.51], [-2.99, 4.57, 7.48], [-1.5, 7.96, 8.31], [-2.99, 5.76, 8.94], [-1.49, 6.7, 9.75], [-2.99, 7.57, 10.62], [-1.49, 5.34, 11.12], [-2.99, 4.47, 11.97], [-1.49, 8.06, 12.84], [-2.99, 5.83, 13.33], [-1.49, 6.7, 14.2], [-2.99, 7.57, 15.08], [-1.49, 5.34, 15.57], [-2.99, 4.47, 16.44], [-1.49, 8.06, 17.31], [-2.99, 5.83, 17.8], [-1.49, 6.7, 18.67], [-2.99, 7.57, 19.54], [-1.49, 5.34, 20.03], [-2.99, 4.48, 20.92], [-1.48, 8.05, 21.79], [-3.02, 5.83, 22.29], [-1.55, 6.75, 23.18], [-3.07, 7.66, 24.02], [-1.55, 5.39, 24.49], [-2.87, 4.31, 25.46], [-1.87, 7.86, 26.03], [-7.47, 0.66, 6.51], [-0.0, 0.1, 7.48], [-7.47, 3.49, 8.31], [-8.96, 1.29, 8.94], [-7.47, 2.23, 9.75], [-8.96, 3.11, 10.62], [-7.47, 0.88, 11.12], [0.0, 0.0, 11.97], [-7.47, 3.6, 12.84], [0.0, 1.36, 13.33], [-7.47, 2.23, 14.2], [0.0, 3.11, 15.08], [-7.47, 0.87, 15.57], [0.0, 0.0, 16.44], [-7.47, 3.6, 17.31], [0.0, 1.36, 17.8], [-7.47, 2.23, 18.67], [0.0, 3.11, 19.54], [-7.47, 0.87, 20.03], [-0.0, 8.93, 20.89], [-7.45, 3.61, 21.76], [-0.03, 1.38, 22.2], [-7.49, 2.21, 23.03], [-8.93, 3.17, 23.9], [-7.64, 0.9, 24.36], [-0.25, 8.86, 25.48], [-8.09, 3.69, 26.7], [-7.47, 5.13, 6.51], [-0.0, 4.57, 7.48], [-7.47, 7.96, 8.31], [-8.96, 5.76, 8.94], [-7.47, 6.7, 9.75], [-8.96, 7.57, 10.62], [-7.47, 5.34, 11.12], [0.0, 4.47, 11.97], [-7.47, 8.06, 12.84], [0.0, 5.83, 13.33], [-7.47, 6.7, 14.2], [0.0, 7.57, 15.08], [-7.47, 5.34, 15.57], [0.0, 4.47, 16.44], [-7.47, 8.06, 17.31], [0.0, 5.83, 17.8], [-7.47, 6.7, 18.67], [0.0, 7.57, 19.54], [-7.47, 5.34, 20.03], [-8.96, 4.48, 20.92], [-7.48, 8.07, 21.82], [-8.94, 5.8, 22.36], [-7.43, 6.73, 23.22], [-8.97, 7.5, 24.14], [-7.24, 5.26, 24.61], [-8.91, 4.62, 25.14], [-7.61, 8.56, 26.34], [-2.32, 3.13, 38.43], [-3.22, 0.45, 38.43], [-4.12, 2.23, 36.29], [-1.43, 1.34, 36.35], [-2.32, 3.13, 34.25], [-3.22, 0.45, 34.25], [-4.11, 2.24, 32.2], [-1.43, 1.34, 32.17], [-2.34, 3.1, 30.09], [-3.23, 0.45, 30.06], [-4.22, 2.33, 27.86], [-1.45, 1.3, 28.08], [-7.7, 4.92, 38.43], [-8.6, 2.24, 38.43], [-0.53, 4.02, 36.29], [-6.8, 3.13, 36.35], [-7.7, 4.92, 34.25], [-8.59, 2.23, 34.25], [-0.53, 4.01, 32.19], [-6.8, 3.13, 32.17], [-7.7, 4.91, 30.07], [-8.62, 2.24, 30.08], [-0.59, 3.99, 27.97], [-6.87, 3.2, 28.01], [-0.53, 8.49, 38.43], [-1.42, 5.81, 38.43], [-2.32, 7.6, 36.29], [-8.6, 6.7, 36.35], [-0.53, 8.49, 34.25], [-1.42, 5.81, 34.25], [-2.32, 7.6, 32.21], [-8.59, 6.7, 32.19], [-0.56, 8.48, 30.08], [-1.4, 5.82, 30.1], [-2.35, 7.57, 27.93], [-8.59, 6.65, 28.11], [-5.91, 1.34, 38.43], [-6.8, 7.6, 38.43], [-7.7, 0.45, 36.29], [-5.01, 8.49, 36.35], [-5.9, 1.34, 34.25], [-6.8, 7.6, 34.25], [-7.71, 0.45, 32.16], [-5.01, 8.49, 32.19], [-5.89, 1.39, 30.09], [-6.79, 7.59, 30.1], [-7.66, 0.42, 28.09], [-4.98, 8.58, 28.04], [-4.11, 6.7, 38.43], [-5.01, 4.02, 38.43], [-5.91, 5.81, 36.29], [-3.22, 4.91, 36.35], [-4.11, 6.71, 34.25], [-5.01, 4.02, 34.25], [-5.91, 5.81, 32.19], [-3.22, 4.91, 32.17], [-4.09, 6.73, 30.16], [-5.02, 4.02, 30.12], [-5.81, 5.91, 28.08], [-3.23, 4.93, 28.29]], "largest_force_eV_per_A": 0.018}, "notes_on_the_results": {"known_limit": "The crystals have begun to react or mix, which the values include, where atoms have lost at least half of their shortest bonds to their own crystal and are bonded to the other: 2 H of MgH₂ (from Mg to Sc). Against measurements of liquid metals on crystals with a gap, this method's works of separation did worse than predicting no change. They are those of ideal, clean faces, and can be many times the measured ones, above all on diamond, SiC and nitrides. Where a line on other endings gives only their values, their warnings weren't printed. Such an ending may have a field, charge in its bands, next to no gap or rearranged atoms, as about half of those in a test of junctions did.", "warnings": ["The interface has rearranged, moving an atom of H in MgH₂ by 1.3 Å. The work includes that, and another search could end elsewhere."]}, "run_times": ["structure search with the learned potential PET-MAD and D3 (222 atoms): 342 s on 16 vCPUs (AMD EPYC).", "r²SCAN+rVV10 potentials and edges of a bulk crystal in our DFT code (6 atoms): 4 s on 16 vCPUs (AMD EPYC).", "HSE06 band edges of a bulk crystal in our DFT code (6 atoms): 4 s on 16 vCPUs (AMD EPYC).", "r²SCAN+rVV10 relaxation of a slab in our DFT code, 5 runs (60 to 222 atoms): 23 to 392 s each on 16 vCPUs (AMD EPYC).", "r²SCAN+rVV10 single point of a slab in our DFT code, 5 runs (60 to 222 atoms): 23 to 197 s each on 16 vCPUs (AMD EPYC)."]}